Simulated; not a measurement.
{"property": "how strain changes a point defect's energies", "host": "β-Ga2O3", "formula": "Ga2O3", "defect": "Be on a site of Ga paired with Si on a site of Ga", "symbol": "Be_Ga–Si_Ga", "method": "Plane-wave PAW DFT, in a supercell of 170 sites with one k-point away from Γ, Gaussian smearing of 0.01 eV and no symmetry, at 0 K and without vibrations, dispersion or spin–orbit coupling. Each charge starts from its own lowest site, structure and spin, which a search of many sites, rebonded shapes and random moves had found in r²SCAN and HSE06, without strain and with an older build. HSE06 relaxed the atoms to 0.005 eV/Å without strain, and to 0.01 at each strain of the series. DD-r²SCAN and r²SCAN each moved the atoms again, without strain. Each method has its own lattice and elastic constants, and its cutoff's middle is 510 eV in HSE06, 570 eV in DD-r²SCAN and 570 eV in r²SCAN. DD-r²SCAN is a dielectric-dependent global hybrid on r²SCAN, whose 26.5% of exact exchange is the inverse of r²SCAN's optical permittivity. G₀W₀ gives only the slope of the host's gap, on r²SCAN's orbitals and lattice and among 4×2×2 k-points, and warned that its gap or screening isn't converged. Each relaxed cell was searched for lower electronic states, with an open shell's net spin held. A strained one starts from the unstrained structure and magnetic order, so another form may come lower under strain. Dipoles come from the stress less the perfect supercell's, averaged over the defect's own symmetry. Charged formation energies have Kumagai and Oba's correction, with r²SCAN's static permittivity and its slope in the strain. Their dipoles take the band edge's own slope, in place of the program's estimated offset.", "known_error": "Against measurements, and as a share of their mean size, HSE06 missed the volumes of 12 dopants in Si, Ge, GaAs and diamond by 20% on average, the pressure shifts of 16 levels in Si, Ge, GaAs and InP by 19%, and the traceless dipoles of 6 defects in Si and diamond by 26%, with every clear sign right. Most of those levels' shifts are largely the band's own. No other host was checked, and so no oxide or nitride.", "definitions": "Strain and stress are positive in tension. The conventional cell's a lies along x and its b in the plane of x and y, and tensors are listed as xx, yy, zz, yz, xz and xy. The elastic dipole is minus the formation energy's slope in the strain, with the atoms' chemical potentials fixed. The relaxation volume is that energy's slope in the pressure, where 1 Å³ is 6.24 meV/GPa. It's the crystal's change of volume at a fixed number of sites. An atom's listed neighbours are only its nearest, and may leave out bonds that are over about a tenth longer. A charged defect's values depend on where its electrons go, and have the Fermi level tied to the valence band's top unless they name the conduction band. Where a strain splits either edge, dipoles and slopes take its mean, while the series takes the highest valence state and the lowest conduction one. Under biaxial strain the crystal is a film on the named plane with a free face, and under uniaxial stress a bar along the named direction with free sides, both by linear elasticity. The values hold only for the printed form and its copies under the host's symmetry. Any form on an unlike site or along an unlike bond wasn't strained, though it can lie close in energy and have slopes of the other sign.", "notes": ["All the methods share a supercell and k-point that needn't have the host's symmetry. Where an unpaired electron has nearly equal orbitals to choose from, that can pick one or turn the dipole."], "host_crystal": {"space_group": "C2/m", "a_b_c_Å": {"HSE06": [12.279, 3.042, 5.808], "DD-r²SCAN": [12.163, 3.017, 5.77], "r²SCAN": [12.256, 3.04, 5.809]}, "β_in_HSE06_degrees": 103.8, "volume_per_atom_Å3": {"HSE06": 10.53, "DD-r²SCAN": 10.28, "r²SCAN": 10.51}, "bulk_modulus_GPa": {"HSE06": 181, "DD-r²SCAN": 197, "r²SCAN": 181}, "elastic_constants_in_HSE06_GPa": {"C11": 246, "C12": 127, "C13": 135, "C15": -19, "C22": 357, "C23": 81, "C25": 14, "C33": 358, "C35": 8, "C44": 52, "C46": 18, "C55": 76, "C66": 99}, "band_gap_eV": {"HSE06": 4.19, "DD-r²SCAN": 5.74, "r²SCAN": 3.02}, "gap_under_pressure_meV_per_GPa": {"HSE06": 46.3, "DD-r²SCAN": 44.7, "r²SCAN": 45.0, "G₀W₀": 53.8}, "dipole_to_add_per_unit_charge_for_the_conduction_band_in_HSE06_eV": [8.4, 7.8, 9.0, 0.0, -0.6, 0.0]}, "states": [{"charge": 1, "net_spin_μB": 1, "structure_in_HSE06": {"point_group_within_0.04_Å": "m", "in_words": "One Be has 3 O at 1.59 to 1.64 Å, and lies 0.36 Å from a site of Ga, which in the perfect crystal has 4 neighbours at a mean 1.84 Å. One Si has 4 O at 1.64 to 1.65 Å, and lies on a site of Ga, which in the perfect crystal has 4 neighbours at a mean 1.84 Å. The largest moments, in μB, are 0.86 on O.", "nearest_atoms_Å": ["Be -1.35 0.00 1.31", "Si 1.34 0.00 -1.32", "O -0.51 -1.35 1.27", "O -0.51 1.35 1.27", "O -2.69 0.00 2.25", "O 1.78 0.00 0.26", "O 2.56 -0.01 -2.44", "O 0.43 1.35 -1.59", "O 0.43 -1.35 -1.59", "O -1.81 0.00 -0.68"]}, "Bader_charges_and_volumes_in_HSE06": "Be +1.76 e and 1.5 Å³; Si +3.29 e and 2.9 Å³; the perfect host's Ga +2.01 e and 7.7 Å³; the perfect host's O -1.34 e and 12.4 Å³", "elastic_dipole_eV": {"HSE06": [-11.9, -14.7, -9.8, 0.0, 2.1, 0.0], "DD-r²SCAN": [-12.5, -14.9, -10.5, 0.0, 2.5, 0.0], "r²SCAN": [-12.3, -14.7, -13.2, 0.0, 1.5, 0.0]}, "relaxation_volume_Å3": {"HSE06": -10.7, "DD-r²SCAN": -10.2, "r²SCAN": -11.7}, "relaxation_volume_with_the_Fermi_level_at_the_conduction_band_Å3": {"HSE06": -3.3, "DD-r²SCAN": -3.1, "r²SCAN": -4.5}, "slopes_of_the_formation_energy": {"meV_per_%_of_biaxial_strain": {"(0 0 1)": {"HSE06": 205, "DD-r²SCAN": 204, "r²SCAN": 185}}, "meV_per_%_of_strain_under_uniaxial_stress": {"[1 0 0]": {"HSE06": 37, "DD-r²SCAN": 39, "r²SCAN": 31}}}}, {"charge": 0, "net_spin_μB": 0, "structure_in_HSE06": {"point_group_within_0.1_Å": "1", "in_words": "One Be has 4 O at 1.65 to 1.78 Å, and lies on a site of Ga, which in the perfect crystal has 4 neighbours at a mean 1.84 Å. One Si has 4 O at 1.64 to 1.67 Å, and lies on a site of Ga, which in the perfect crystal has 4 neighbours at a mean 1.84 Å.", "nearest_atoms_Å": ["Be 0.00 1.46 0.00", "Si 0.00 -1.46 0.00", "O 0.84 -0.08 0.25", "O -0.41 1.47 -1.61", "O -0.43 -1.54 -1.59", "O 0.91 2.81 0.29", "O -1.24 -1.52 1.10", "O 0.87 -2.86 0.26", "O -1.28 1.47 1.23"]}, "Bader_charges_and_volumes_in_HSE06": "Be +1.76 e and 1.6 Å³; Si +3.29 e and 2.9 Å³", "elastic_dipole_eV": {"HSE06": [-11.8, -15.9, -16.3, -0.8, 1.5, -0.4], "DD-r²SCAN": [-12.4, -16.4, -17.3, -0.7, 1.6, -0.5], "r²SCAN": [-11.6, -15.6, -16.3, -0.7, 1.5, -0.4]}, "relaxation_volume_Å3": {"HSE06": -12.5, "DD-r²SCAN": -12.0, "r²SCAN": -12.4}, "slopes_of_the_formation_energy": {"meV_per_%_of_biaxial_strain": {"(0 0 1)": {"HSE06": 176, "DD-r²SCAN": 177, "r²SCAN": 168}}, "meV_per_%_of_strain_under_uniaxial_stress": {"[1 0 0]": {"HSE06": 14, "DD-r²SCAN": 15, "r²SCAN": 12}}}}], "levels": [{"transition": "(+1/0)", "notes": ["These charges' lowest forms are different centres, on unlike sites, along unlike axes or with their parts exchanged. So this level and its shifts hold only if the defect can move from one to the other."], "above_the_valence_band_eV": {"HSE06": 0.84, "DD-r²SCAN": 1.62, "r²SCAN": 0.04}, "growth_of_its_distance_from_the_valence_band_meV_per_GPa": {"HSE06": -11, "DD-r²SCAN": -11, "r²SCAN": -4}, "growth_of_its_distance_from_the_conduction_band_meV_per_GPa": {"HSE06": 58, "DD-r²SCAN": 56, "r²SCAN": 49}}], "agreement_of_the_methods": "Each of the defect's volumes and slopes has 3 methods. Of the 9 that aren't close to zero, they agree on every sign, and their range is a median 15% of the largest size. They agree on the order of the charges' volumes.", "series_in_HSE06": {"hydrostatic_pressure": {"volume_change_%": [-1.5, 0.0, 1.5], "pressure_GPa": [2.8, 0.0, -2.63], "band_gap_eV": [4.316, 4.19, 4.065], "charge_+1": {"change_in_formation_energy_meV": [-188, 0, 172], "the_same_at_the_conduction_band_meV": [-62, 0, 47], "mean_distance_from_Be_to_its_3_nearest_O_Å": [1.608, 1.609, 1.608], "mean_distance_from_Si_to_its_4_nearest_O_Å": [1.645, 1.648, 1.652]}, "charge_0": {"change_in_formation_energy_meV": [-218, 0, 207], "mean_distance_from_Be_to_its_4_nearest_O_Å": [1.703, 1.714, 1.725], "mean_distance_from_Si_to_its_4_nearest_O_Å": [1.65, 1.654, 1.658]}, "(+1/0)_between_different_centres_above_the_valence_band_eV": [0.809, 0.839, 0.874]}, "biaxial_strain_on_(0 0 1)": {"strain_%": [-2.0, -1.0, 0.0, 1.0, 2.0], "stress_GPa": [-7.17, -3.62, 0.0, 3.62, 7.17], "volume_change_per_unit_strain": 1.39, "band_gap_eV": [4.386, 4.293, 4.19, 4.038, 3.861], "rise_of_the_valence_top_beyond_its_mean_slope_meV": [-2, -1, 0, 41, 98], "charge_+1": {"change_in_formation_energy_meV": [-411, -206, 0, 240, 484], "the_same_at_the_conduction_band_meV": [-215, -104, 0, 88, 154], "mean_distance_from_Be_to_its_3_nearest_O_Å": [1.574, 1.59, 1.609, 1.628, 1.647], "mean_distance_from_Si_to_its_4_nearest_O_Å": [1.642, 1.645, 1.648, 1.652, 1.655]}, "charge_0": {"change_in_formation_energy_meV": [-355, -178, 0, 171, 329], "mean_distance_from_Be_to_its_4_nearest_O_Å": [1.695, 1.704, 1.714, 1.724, 1.736], "mean_distance_from_Si_to_its_4_nearest_O_Å": [1.648, 1.651, 1.654, 1.657, 1.66]}, "(+1/0)_between_different_centres_above_the_valence_band_eV": [0.895, 0.868, 0.839, 0.77, 0.685]}, "uniaxial_stress_along_[1 0 0]": {"strain_%": [-1.0, 0.0, 1.0], "stress_GPa": [-1.6, 0.0, 1.59], "volume_change_per_unit_strain": 0.39, "band_gap_eV": [4.221, 4.19, 4.157], "charge_+1": {"change_in_formation_energy_meV": [-39, 0, 38], "the_same_at_the_conduction_band_meV": [-8, 0, 5], "mean_distance_from_Be_to_its_3_nearest_O_Å": [1.605, 1.609, 1.614], "mean_distance_from_Si_to_its_4_nearest_O_Å": [1.648, 1.648, 1.649]}, "charge_0": {"change_in_formation_energy_meV": [-15, 0, 12], "mean_distance_from_Be_to_its_4_nearest_O_Å": [1.713, 1.714, 1.715], "mean_distance_from_Si_to_its_4_nearest_O_Å": [1.654, 1.654, 1.654]}, "(+1/0)_between_different_centres_above_the_valence_band_eV": [0.863, 0.839, 0.813]}}, "run_times": ["HSE06 relaxation and search for lower states of the perfect supercell, in the DFT code (170 atoms): 29 s on one H200.", "HSE06 relaxation and search for lower states, in the DFT code, 2 runs (170 atoms): 31 to 40 s each on one H100.", "HSE06 relaxations and searches for lower states under strain of the perfect supercell, in the DFT code, 2 runs (170 atoms): 53 to 57 s each on one H200.", "HSE06 relaxations and searches for lower states under strain of the perfect supercell, in the DFT code (170 atoms): 91 s on one H100.", "HSE06 relaxations and searches for lower states under strain, in the DFT code, 2 runs (170 atoms): 206 to 255 s each on one H100.", "DD-r²SCAN relaxation and search for lower states of the perfect supercell, in the DFT code (170 atoms): 42 s on one H200.", "DD-r²SCAN relaxation and search for lower states, in the DFT code, 2 runs (170 atoms): 42 to 56 s each on one H100.", "r²SCAN relaxation and search for lower states of the perfect supercell, in the DFT code (170 atoms): 139 s on 8 vCPUs (AMD EPYC).", "r²SCAN relaxation and search for lower states, in the DFT code, 2 runs (170 atoms): 275 to 458 s each on 8 vCPUs (AMD EPYC 9755)."]}